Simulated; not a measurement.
{"material": "F-43m GaAs(110) on R-3m KErS₂(10-14)", "family": "junctions of semiconductors and insulators", "design": {"substrate": "KErS2", "film": "GaAs", "fit": 1}, "method": "One abrupt interface between two stoichiometric slabs in vacuum, at 0 K, with the film strained to the substrate. Indices are on the axes of each space group's standard setting. Each crystal was relaxed beforehand in r²SCAN+rVV10 in VASP. The learned potential PET-MAD ranked its faces and endings, and with D3 chose the arrangement, and but for magnetic metals and some other magnets set the film's thinning and inner displacements and each slab's far face, which DFT holds as they are. r²SCAN+rVV10 in our DFT code (PAW, 480 eV, dipole correction) relaxed up to 6 Å on each side of the interface, and the same atoms of each slab alone, for up to three pairs of endings. The values are those of the pair with the highest work of separation less the cost of its two cuts, which is the potential's less what the bare slabs gain in DFT. Band edges are those of the unstrained bulk crystals in HSE06, plus any spin–orbit shift from r²SCAN in VASP, lined up by the atoms' potentials in each slab's middle, and followed to the interface along any field there.", "check_against_measurements": {"summary": "The valence offsets were compared with published measurements on 103 pairs, whatever face was measured, and the conduction offsets on 40, many of them derived from measured gaps. They were 0.91 and 0.93 eV off (root mean square). Half of the valence offsets were within 0.38 eV, but 19 missed by over 1 eV, and the worst by 3.9 eV. Sorted afterwards, those with a face that is said to be made neutral by a partly filled plane, or with a warning of a field, did no better than predicting no change, and those with a gap of over 6 eV were about 1.2 eV off. The work and the dipole are unchecked. About a fifth of the library was added after this comparison: most of its magnets, ordered alloys and semimetals, every crystal of over 24 atoms, and those with Pr, Nd or a noble gas.", "properties": {"valence offset": {"bar": "missed, with a mean error in a change of 0.92 eV, against a bar of 0.35 and 1.76 for predicting no change", "least_change_taken_as_resolved": "0.95 eV"}, "conduction offset": {"bar": "missed, with a mean error in a change of 0.70 eV, against a bar of 0.35 and 1.42 for predicting no change", "least_change_taken_as_resolved": "0.95 eV"}}}, "known_limit": "Where our DFT code holds a lanthanide's 4f shell in the core, it uses pslibrary's PAW files with an added f projector. That projector was set by agreement with VASP, so a repeat in VASP isn't wholly independent. Our DFT code often warns that a k-mesh, which is shifted off Γ, lacks the crystal's symmetry. For 107 bulk crystals with that warning, the HSE06 gaps were within 0.1 eV of VASP's. Its effect on the slabs is untested.", "warnings": ["The 4f electrons of Er are held in the core, as for a trivalent atom, by pslibrary's PAW files with an added f projector that was set by agreement with VASP.", "Nothing tests how far the two crystals would react in time, or whether this interface could be grown. Other faces, endings or oxygen contents can give very different values."], "substrate": {"formula": "KErS2", "space_group": "R-3m", "lattice_lengths_A": [3.98, 3.98, 21.797], "face": "(10-14)", "cells_in_the_ending": 1, "outer_planes_before_relaxing": "KErS, S at 0.4 Å, KErS at 3.0 Å", "on_the_relaxed_bare_face": "each element's outermost atom lies at a depth of 0.0 Å for K, 0.0 Å for S and 0.4 Å for Er", "hse06_gap_eV": 3.2, "r2scan_rvv10_gap_without_spin_orbit_coupling_eV": 2.67, "spin_orbit_coupling_included": true, "bare_ionisation_energy_eV": 5.35, "bare_electron_affinity_eV": 2.15}, "film": {"formula": "GaAs", "space_group": "F-43m", "lattice_lengths_A": [5.65, 5.65, 5.65], "face": "(110)", "cells_in_the_ending": 1, "outer_planes_before_relaxing": "GaAs, GaAs at 2.0 Å", "on_the_relaxed_bare_face": "each element's outermost atom lies at a depth of 0.0 Å for As and 0.7 Å for Ga", "note": "The lattice lengths are the unstrained crystal's, and the bare levels the strained film's.", "hse06_gap_eV": 1.31, "r2scan_rvv10_gap_without_spin_orbit_coupling_eV": 1.02, "spin_orbit_coupling_included": true, "bare_ionisation_energy_eV": 5.18, "bare_electron_affinity_eV": 3.88}, "fit": "3 cells of GaAs(110) on 2 of KErS₂(10-14), with [1-10] along [1-210], in 68.4 Å² and 128 atoms; the film is strained by +1.4% and −0.4% in the plane and −0.3% along its normal", "values": {"valence_offset_eV": 1.45, "conduction_offset_eV": -0.44, "work_of_separation_J_per_m2": 0.53, "shortest_distance_across_A": 2.43, "interface_dipole_eV": 1.29, "alignment": "straddling (type I), with the lower conduction edge in GaAs and the higher valence edge in GaAs"}, "standard_errors": {}, "definitions": {"valence_offset_eV": "The film's valence edge less the substrate's.", "conduction_offset_eV": "The film's conduction edge less the substrate's.", "work_of_separation_J_per_m2": "The energy to part the interface into two relaxed slabs, with the film still strained.", "shortest_distance_across_A": "The shortest distance between an atom of the substrate and one of the film.", "interface_dipole_eV": "How far joining raises the film's levels against the substrate's, from where a common vacuum level puts them."}, "search": ["the learned potential PET-MAD, with D3's dispersion, relaxed 32 placings, and has a work of separation of 0.49 J/m² for this one", "KErS₂ ends, before relaxing and in one cell of its face, in KErS, S at 0.4 Å, KErS at 3.0 Å", "GaAs ends, before relaxing and in one cell of its face, in GaAs, GaAs at 2.0 Å", "the potential has no spin, and was given Y in place of Er"], "other_endings": [], "bonding": "shortest distance across 2.43 Å (Ga–S, the film's atom first); contacts within 1.17 times their covalent radii and 0.7 Å of both atoms' shortest: Ga–S 2.9 per nm² at 2.43–2.52 Å, As–Er 2.9 per nm² at 2.92–2.96 Å, As–K 2.9 per nm² at 3.01–3.44 Å", "structure": {"cell_A": [[3.98, 0.0, 0.0], [0.0, 17.194, 0.0], [0.0, 0.0, 56.0]], "symbols": "S K Er S S K Er S S K Er S S K Er S S K Er S S K Er S S K Er S S K Er S S K Er S S K Er S S K Er S S K Er S S K Er S S K Er S Ga As Ga As Ga As Ga As Ga As Ga As Ga As Ga As Ga As Ga As Ga As Ga As Ga As Ga As Ga As Ga As Ga As Ga As Ga As Ga As Ga As Ga As Ga As Ga As Ga As Ga As Ga As Ga As Ga As Ga As Ga As Ga As Ga As Ga As Ga As Ga As", "substrate_atoms": 56, "positions_from_the_learned_potential_A": [[1.99, 8.5, 6.6], [0.01, 6.03, 6.6], [0.0, 1.64, 6.99], [1.99, 3.56, 6.96], [0.0, 1.76, 9.64], [1.99, 7.91, 9.71], [1.99, 3.68, 9.71], [3.98, 5.53, 9.89], [1.99, 3.67, 12.49], [0.0, 1.23, 12.68], [0.0, 5.53, 12.68], [1.99, 7.38, 12.86], [0.0, 5.51, 15.4], [1.99, 3.07, 15.59], [1.99, 7.37, 15.59], [0.0, 0.63, 15.78], [1.99, 7.36, 18.32], [0.0, 4.91, 18.5], [0.0, 0.61, 18.5], [1.99, 2.47, 18.69], [3.98, 0.59, 21.29], [1.99, 6.86, 21.54], [1.99, 2.49, 21.49], [3.98, 4.38, 21.68], [1.99, 2.5, 24.26], [0.04, 17.1, 24.31], [3.98, 4.37, 24.43], [1.99, 6.35, 24.7], [1.99, 17.09, 6.6], [0.01, 14.63, 6.6], [0.0, 10.24, 6.99], [1.99, 12.16, 6.96], [0.0, 10.36, 9.64], [1.99, 16.51, 9.71], [1.99, 12.28, 9.71], [3.98, 14.13, 9.89], [1.99, 12.27, 12.49], [0.0, 9.83, 12.68], [0.0, 14.12, 12.68], [1.99, 15.98, 12.86], [0.0, 14.11, 15.4], [1.99, 11.67, 15.59], [1.99, 15.97, 15.59], [0.0, 9.22, 15.78], [1.99, 15.95, 18.32], [0.0, 13.51, 18.5], [0.0, 9.21, 18.5], [1.99, 11.07, 18.69], [3.98, 9.18, 21.23], [1.99, 15.31, 21.42], [1.99, 11.02, 21.42], [3.98, 12.97, 21.72], [1.99, 10.78, 24.04], [3.98, 8.71, 25.0], [3.97, 12.54, 24.46], [1.98, 14.24, 25.29], [3.97, 15.16, 48.73], [1.98, 13.96, 49.4], [1.99, 12.71, 47.26], [3.97, 17.01, 47.16], [3.97, 15.55, 45.17], [1.98, 14.1, 45.21], [1.98, 12.7, 43.2], [3.97, 17.0, 43.2], [3.97, 15.56, 41.21], [1.98, 14.13, 41.21], [1.98, 12.7, 39.22], [3.97, 17.0, 39.22], [3.97, 15.56, 37.23], [1.98, 14.13, 37.23], [1.98, 12.7, 35.24], [3.97, 17.0, 35.24], [3.97, 15.56, 33.25], [1.98, 14.13, 33.25], [1.98, 12.66, 31.23], [3.97, 16.98, 31.32], [3.97, 15.58, 29.33], [1.98, 14.2, 29.32], [1.98, 12.85, 27.3], [3.95, 16.97, 27.31], [3.97, 3.7, 48.73], [1.98, 2.5, 49.4], [1.99, 1.25, 47.26], [3.97, 5.55, 47.16], [3.97, 4.08, 45.17], [1.98, 2.64, 45.21], [1.98, 1.23, 43.2], [3.97, 5.53, 43.2], [3.97, 4.1, 41.21], [1.98, 2.67, 41.21], [1.98, 1.23, 39.22], [3.97, 5.53, 39.22], [3.97, 4.1, 37.23], [1.98, 2.67, 37.23], [1.98, 1.23, 35.24], [3.97, 5.53, 35.24], [3.97, 4.1, 33.25], [1.98, 2.67, 33.25], [1.98, 1.17, 31.37], [3.97, 5.63, 31.31], [3.97, 4.08, 29.47], [1.98, 2.71, 29.51], [1.96, 0.98, 27.89], [3.98, 5.04, 27.3], [3.97, 9.43, 48.73], [1.98, 8.23, 49.4], [1.99, 6.98, 47.26], [3.97, 11.28, 47.16], [3.97, 9.82, 45.17], [1.98, 8.37, 45.21], [1.98, 6.97, 43.2], [3.97, 11.26, 43.2], [3.97, 9.83, 41.21], [1.98, 8.4, 41.21], [1.98, 6.97, 39.22], [3.97, 11.26, 39.22], [3.97, 9.83, 37.23], [1.98, 8.4, 37.23], [1.98, 6.97, 35.24], [3.97, 11.26, 35.24], [3.97, 9.83, 33.25], [1.98, 8.4, 33.25], [1.98, 7.07, 31.14], [3.97, 11.19, 31.18], [3.96, 9.85, 29.05], [1.97, 8.34, 28.94], [1.99, 6.39, 27.19], [3.97, 11.4, 27.13]], "relaxed_positions_A": [[1.99, 8.5, 6.6], [0.01, 6.03, 6.6], [0.0, 1.64, 6.99], [1.99, 3.56, 6.96], [0.0, 1.76, 9.64], [1.99, 7.91, 9.71], [1.99, 3.68, 9.71], [3.98, 5.53, 9.89], [1.99, 3.67, 12.49], [0.0, 1.23, 12.68], [0.0, 5.53, 12.68], [1.99, 7.38, 12.86], [0.0, 5.51, 15.4], [1.99, 3.07, 15.59], [1.99, 7.37, 15.59], [0.0, 0.63, 15.78], [1.99, 7.36, 18.32], [0.0, 4.91, 18.5], [0.0, 0.61, 18.5], [1.99, 2.47, 18.69], [3.98, 0.61, 21.26], [1.99, 6.87, 21.52], [1.99, 2.49, 21.46], [3.98, 4.35, 21.66], [1.99, 2.51, 24.21], [0.03, 17.1, 24.27], [3.98, 4.35, 24.36], [1.99, 6.29, 24.63], [1.99, 17.09, 6.6], [0.01, 14.63, 6.6], [0.0, 10.24, 6.99], [1.99, 12.16, 6.96], [0.0, 10.36, 9.64], [1.99, 16.51, 9.71], [1.99, 12.28, 9.71], [3.98, 14.13, 9.89], [1.99, 12.27, 12.49], [0.0, 9.83, 12.68], [0.0, 14.12, 12.68], [1.99, 15.98, 12.86], [0.0, 14.11, 15.4], [1.99, 11.67, 15.59], [1.99, 15.97, 15.59], [0.0, 9.22, 15.78], [1.99, 15.95, 18.32], [0.0, 13.51, 18.5], [0.0, 9.21, 18.5], [1.99, 11.07, 18.69], [3.98, 9.2, 21.19], [1.99, 15.31, 21.42], [1.99, 11.01, 21.38], [3.98, 12.93, 21.7], [1.99, 10.76, 23.98], [3.98, 8.68, 24.96], [3.97, 12.5, 24.39], [1.98, 14.18, 25.22], [3.97, 15.15, 48.69], [1.98, 13.95, 49.36], [1.98, 12.7, 47.23], [3.97, 17.0, 47.13], [3.97, 15.54, 45.14], [1.98, 14.09, 45.17], [1.98, 12.68, 43.16], [3.97, 16.98, 43.16], [3.97, 15.55, 41.17], [1.98, 14.12, 41.17], [1.98, 12.68, 39.18], [3.97, 16.98, 39.18], [3.97, 15.55, 37.19], [1.98, 14.12, 37.19], [1.98, 12.68, 35.2], [3.97, 16.98, 35.2], [3.97, 15.55, 33.21], [1.98, 14.12, 33.21], [1.98, 12.64, 31.2], [3.97, 16.97, 31.28], [3.97, 15.56, 29.29], [1.98, 14.17, 29.27], [1.98, 12.83, 27.24], [3.96, 16.94, 27.28], [3.97, 3.68, 48.69], [1.98, 2.49, 49.36], [1.98, 1.24, 47.23], [3.97, 5.53, 47.13], [3.97, 4.07, 45.14], [1.98, 2.63, 45.17], [1.98, 1.22, 43.16], [3.97, 5.52, 43.16], [3.97, 4.09, 41.17], [1.98, 2.65, 41.17], [1.98, 1.22, 39.18], [3.97, 5.52, 39.18], [3.97, 4.09, 37.19], [1.98, 2.65, 37.19], [1.98, 1.22, 35.2], [3.97, 5.52, 35.2], [3.97, 4.09, 33.21], [1.98, 2.65, 33.21], [1.98, 1.16, 31.33], [3.97, 5.61, 31.26], [3.97, 4.06, 29.42], [1.98, 2.69, 29.45], [1.97, 0.96, 27.84], [3.97, 5.02, 27.24], [3.97, 9.42, 48.69], [1.98, 8.22, 49.36], [1.98, 6.97, 47.23], [3.97, 11.26, 47.13], [3.97, 9.8, 45.14], [1.98, 8.36, 45.17], [1.98, 6.95, 43.16], [3.97, 11.25, 43.16], [3.97, 9.82, 41.17], [1.98, 8.39, 41.17], [1.98, 6.95, 39.18], [3.97, 11.25, 39.18], [3.97, 9.82, 37.19], [1.98, 8.39, 37.19], [1.98, 6.95, 35.2], [3.97, 11.25, 35.2], [3.97, 9.82, 33.21], [1.98, 8.39, 33.21], [1.98, 7.05, 31.11], [3.97, 11.18, 31.14], [3.97, 9.84, 29.01], [1.98, 8.33, 28.9], [1.98, 6.38, 27.15], [3.97, 11.39, 27.09]], "largest_force_eV_per_A": 0.016}, "run_times": ["structure search with the learned potential PET-MAD and D3 (128 atoms): 247 s on 16 vCPUs (AMD EPYC).", "r²SCAN+rVV10 potentials and edges of a bulk crystal in our DFT code, 2 runs (2 to 4 atoms): 4 to 9 s each on 16 vCPUs (AMD EPYC, Intel Xeon).", "HSE06 band edges of a bulk crystal in our DFT code (4 atoms): 20 s on 16 vCPUs (AMD EPYC).", "HSE06 band edges of a bulk crystal in our DFT code (2 atoms): 11 s on 16 vCPUs (Intel Xeon).", "r²SCAN+rVV10 relaxation of a slab in our DFT code, 3 runs (56 to 128 atoms): 52 to 645 s each on 16 vCPUs (AMD EPYC, Intel Xeon).", "r²SCAN+rVV10 single point of a slab in our DFT code, 3 runs (56 to 128 atoms): 34 to 273 s each on 16 vCPUs (AMD EPYC, Intel Xeon)."]}